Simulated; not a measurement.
{"series": "Ordered monolayers: R = phenyl; bare ZrN(100); 3.18 molecules per nm²", "what_changes": "the head", "about": "These values are gathered from the members' own records, and the series may have further members that aren't given here. A pair of members is compared in the methods that have both. The methods disagree on it if two put it in opposite orders, each by more than any stated margin, and it's otherwise too close to tell if one is within that margin. Signs are counted likewise. A percentage is null where the mean size is within the margin. Agreement between methods doesn't show that they're right.", "quantities": [{"quantity": "the energy of the equation, per molecule, in eV", "methods_and_checks": ["Plane-wave PAW DFT in VASP 6.6.1, at 0 K with no vibrations. rev-vdW-DF2 relaxed the structures, and r²SCAN+rVV10, optB88-vdW and BEEF-vdW are single points on those. This slab is thin: with four more planes, one layer's change of work function went from 0.13 to 0.28 eV, and the energy moved by at most 0.05 eV (4%). These calculations missed our marks against measured monolayers, as their changes of work function are off by 69 to 87%, mostly too negative, and their energies are unchecked. A second, harder search of 55 random layers found a packing over 0.1 eV lower for 3 of them, by up to 0.3 eV (16%). It moved their changes of work function, which depend strongly on the packing, by about 0.14 eV (12%) on average, and by up to 1.6 eV."], "members": [{"member": "R–COOH → RCOO* + ½ H₂", "rev-vdW-DF2": -3.28, "r²SCAN+rVV10": -3.62, "optB88-vdW": -3.59, "BEEF-vdW": -2.91}, {"member": "R–NH₂ → RNH₂*", "note": "A ring has leant over, and binds the metal through its own carbons, so its values are unlike an upright layer's, which in BEEF-vdW is often the lower.", "rev-vdW-DF2": -1.29, "r²SCAN+rVV10": -1.46, "optB88-vdW": -1.46, "BEEF-vdW": -0.72}, {"member": "R–PO(OH)₂ → RPO₃H* + ½ H₂", "rev-vdW-DF2": -4.13, "r²SCAN+rVV10": -4.46, "optB88-vdW": -4.47, "BEEF-vdW": -3.83}, {"member": "R–SH → RS* + ½ H₂", "note": "A ring has leant over, and binds the metal through its own carbons, so its values are unlike an upright layer's, which in BEEF-vdW is often the lower.", "rev-vdW-DF2": -2.45, "r²SCAN+rVV10": -2.71, "optB88-vdW": -2.66, "BEEF-vdW": -1.98}], "agreement": {"margin": 0.1, "all methods": {"on_each_member's_sign": {"agree": 4, "disagree": 0}, "on_each_pair's_order": {"agree": 6, "disagree": 0}}, "r²SCAN+rVV10 against rev-vdW-DF2": {"on_each_member's_sign": {"agree": 4, "disagree": 0}, "on_each_pair's_order": {"agree": 6, "disagree": 0}, "mean_difference": -0.275, "mean_absolute_difference_as_percent_of_the_mean_size": 9.9, "mean_absolute_difference_in_changes_between_members_as_percent_of_their_mean_size": 6.2}, "optB88-vdW against rev-vdW-DF2": {"on_each_member's_sign": {"agree": 4, "disagree": 0}, "on_each_pair's_order": {"agree": 6, "disagree": 0}, "mean_difference": -0.257, "mean_absolute_difference_as_percent_of_the_mean_size": 9.2, "mean_absolute_difference_in_changes_between_members_as_percent_of_their_mean_size": 6.5}, "BEEF-vdW against rev-vdW-DF2": {"on_each_member's_sign": {"agree": 4, "disagree": 0}, "on_each_pair's_order": {"agree": 6, "disagree": 0}, "mean_difference": 0.427, "mean_absolute_difference_as_percent_of_the_mean_size": 15.3, "mean_absolute_difference_in_changes_between_members_as_percent_of_their_mean_size": 9.7}}}, {"quantity": "the change of work function, in eV", "methods_and_checks": ["Plane-wave PAW DFT in VASP 6.6.1, at 0 K with no vibrations. rev-vdW-DF2 relaxed the structures, and r²SCAN+rVV10, optB88-vdW and BEEF-vdW are single points on those. This slab is thin: with four more planes, one layer's change of work function went from 0.13 to 0.28 eV, and the energy moved by at most 0.05 eV (4%). These calculations missed our marks against measured monolayers, as their changes of work function are off by 69 to 87%, mostly too negative, and their energies are unchecked. A second, harder search of 55 random layers found a packing over 0.1 eV lower for 3 of them, by up to 0.3 eV (16%). It moved their changes of work function, which depend strongly on the packing, by about 0.14 eV (12%) on average, and by up to 1.6 eV."], "members": [{"member": "R–COOH → RCOO* + ½ H₂", "rev-vdW-DF2": 0.22, "r²SCAN+rVV10": 0.36, "optB88-vdW": 0.28, "BEEF-vdW": 0.32}, {"member": "R–NH₂ → RNH₂*", "note": "A ring has leant over, and binds the metal through its own carbons, so its values are unlike an upright layer's, which in BEEF-vdW is often the lower.", "rev-vdW-DF2": -0.45, "r²SCAN+rVV10": -0.3, "optB88-vdW": -0.4, "BEEF-vdW": -0.37}, {"member": "R–PO(OH)₂ → RPO₃H* + ½ H₂", "rev-vdW-DF2": 0.01, "r²SCAN+rVV10": 0.13, "optB88-vdW": 0.05, "BEEF-vdW": 0.1}, {"member": "R–SH → RS* + ½ H₂", "note": "A ring has leant over, and binds the metal through its own carbons, so its values are unlike an upright layer's, which in BEEF-vdW is often the lower.", "rev-vdW-DF2": 0.97, "r²SCAN+rVV10": 1.14, "optB88-vdW": 1.02, "BEEF-vdW": 1.06}], "agreement": {"margin": 0.3, "all methods": {"on_each_member's_sign": {"agree": 1, "disagree": 0, "too_close_to_tell": 3}, "on_each_pair's_order": {"agree": 5, "disagree": 0, "too_close_to_tell": 1}}, "r²SCAN+rVV10 against rev-vdW-DF2": {"on_each_member's_sign": {"agree": 1, "disagree": 0, "too_close_to_tell": 3}, "on_each_pair's_order": {"agree": 5, "disagree": 0, "too_close_to_tell": 1}, "mean_difference": 0.145, "mean_absolute_difference_as_percent_of_the_mean_size": 35.2, "mean_absolute_difference_in_changes_between_members_as_percent_of_their_mean_size": 3.6}, "optB88-vdW against rev-vdW-DF2": {"on_each_member's_sign": {"agree": 2, "disagree": 0, "too_close_to_tell": 2}, "on_each_pair's_order": {"agree": 5, "disagree": 0, "too_close_to_tell": 1}, "mean_difference": 0.05, "mean_absolute_difference_as_percent_of_the_mean_size": 12.1, "mean_absolute_difference_in_changes_between_members_as_percent_of_their_mean_size": 1.3}, "BEEF-vdW against rev-vdW-DF2": {"on_each_member's_sign": {"agree": 2, "disagree": 0, "too_close_to_tell": 2}, "on_each_pair's_order": {"agree": 5, "disagree": 0, "too_close_to_tell": 1}, "mean_difference": 0.09, "mean_absolute_difference_as_percent_of_the_mean_size": 21.8, "mean_absolute_difference_in_changes_between_members_as_percent_of_their_mean_size": 1.3}}}]}